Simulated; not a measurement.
{"subject": "Segregation of C to the Σ9 (114)[1-10] symmetric tilt boundary of Mo (bcc)", "series": ["Guests at the Σ9 (114)[1-10] symmetric tilt boundary of Mo (bcc), in which the guest changes", "C at the grain boundaries of Mo (bcc), in which the boundary changes", "C at the Σ9 (114)[1-10] symmetric tilt boundary of bcc metals, in which the host changes"], "method": "Plane-wave PAW r²SCAN, at a cutoff of 450 eV, with no spin–orbit coupling, zero-point energy or entropy. The periodic cell has 144 sites and one guest for every 0.84 nm² of the boundary, 8.9 Å from its images. Its size is fixed, and its second boundary, whose atoms are held, is 13.6 Å away. The learned potential PET-MAD proposed forms at the boundary from 149 starts. r²SCAN relaxed 11 of those forms, mostly the likeliest to be lowest. The perfect crystal, in a cell of 128 sites, was searched likewise. The starts had the guest both on sites and in holes, and an atom that it replaces goes to the perfect crystal. A guest beside a vacancy wasn't tried, and a large one may lie lower there. Relaxations ran to 0.015 eV/Å, looser than the program's default, on 5 k-points with a Gaussian smearing of 0.25 eV. Each energy is a single point on 24 k-points, at a smearing of 0.15 eV, with a search for lower electronic states, extrapolated to no smearing. In those the program solves a few k-points and interpolates to the rest, which isn't its default, and the search's trials take a coarser mesh. The other cells' meshes are about as dense. The other methods are such single points on r²SCAN's lowest structures, scaled to their own volume of Mo: PBEsol (390 eV, lengths × 0.9932) and RPBE (390 eV, lengths × 1.008). Neighbours are an element's atoms up to 1.25 times as far as its nearest. A segregation energy is a form's energy less that of the guest's lowest form in the perfect crystal, so a negative one means that the boundary binds it. Whether the guest would dissolve or precipitate isn't tested.", "known_errors": "In our tests on 14 cases in metals, twice the area moved the lowest segregation energy by 0.04 eV on average (6% of the mean size, and at most 0.20 eV), and the change in the work of separation by 0.05 eV on average (5% of the mean size, and at most 0.39 eV). Harder searches on other potentials found a form over 0.05 eV lower, in the bulk or at the boundary, in none of 40 random cases, and on the faces in 1 of 40.", "lab_check": "This sort missed its lab check, of segregation energies in metals. Differences between guests' enthalpies in one metal were off by 0.43 eV, or 139% of their measured size. The median of three of our higher-energy boundaries stood for a polycrystal. Ours is the lowest site's energy at 0 K, while a measurement is made hot, and averages over many sites.", "clean_boundary": {"method": "r²SCAN", "crystal": "bcc", "sigma": 9, "disorientation_deg": 38.94, "energy_J_m2": 2.092, "excess_volume_A": 0.28, "work_of_separation_J_m2": 4.62, "roomiest_hole_radius_A": 2.16, "roomiest_hole_radius_in_the_bulk_A": 1.76, "repeat_in_coincidence_cells": 1, "found_by": "A search of 4,079 trials on interatomic potentials, ranked by the learned PET-MAD, varied the grains' slide, the boundary's number of atoms and its repeat, at the crystal's composition. r²SCAN relaxed the lowest candidates, and this is the lowest of those that ended soundly, or the simplest that ties with it."}, "in_the_perfect_crystal": [{"form": "interstitial", "r²SCAN": {"nearest_site_of_the_clean_cell_A": 1.58, "guest_to_neighbours_A": {"Mo": [1.94, 1.94, 2.18, 2.18, 2.18, 2.18]}, "guest_Voronoi_volume_A3": 9.2, "largest_move_of_the_host_A": 0.37, "guest_Bader_charge_e": -1.55}}, {"form": "in place of Mo", "r²SCAN": {"site_without_the_guest": {"neighbours": "14 Mo at a mean 2.91 Å", "Voronoi_volume_A3": 15.6}, "guest_off_that_site_A": 1.31, "guest_to_neighbours_A": {"Mo": [2.12, 2.12, 2.12, 2.12, 2.12]}, "guest_Voronoi_volume_A3": 13.0, "largest_move_of_the_host_A": 0.28, "guest_Bader_charge_e": -1.35, "above_the_lowest_eV": 1.39}}], "at_the_boundary": [{"form": "interstitial, on the plane", "such_places_per_nm2": 4.75, "r²SCAN": {"nearest_site_of_the_clean_cell_A": 2.09, "guest_to_neighbours_A": {"Mo": [2.15, 2.16, 2.22, 2.23, 2.24, 2.26, 2.29]}, "guest_Voronoi_volume_A3": 9.9, "largest_move_of_the_host_A": 0.21, "guest_Bader_charge_e": -1.54, "segregation_energy_eV": -2.74}}, {"form": "interstitial, 1.6 Å from the plane", "such_places_per_nm2": 4.75, "r²SCAN": {"nearest_site_of_the_clean_cell_A": 1.88, "guest_to_neighbours_A": {"Mo": [2.05, 2.1, 2.17, 2.17, 2.21, 2.21]}, "guest_Voronoi_volume_A3": 10.1, "largest_move_of_the_host_A": 0.42, "guest_Bader_charge_e": -1.53, "segregation_energy_eV": -1.98}}, {"form": "interstitial, 1.8 Å from the plane", "such_places_per_nm2": 4.75, "r²SCAN": {"nearest_site_of_the_clean_cell_A": 1.55, "guest_to_neighbours_A": {"Mo": [2.05, 2.09, 2.17, 2.18, 2.2, 2.21]}, "guest_Voronoi_volume_A3": 10.1, "largest_move_of_the_host_A": 0.51, "guest_Bader_charge_e": -1.53, "segregation_energy_eV": -1.98}}, {"form": "interstitial, 0.9 Å from the plane", "such_places_per_nm2": 9.5, "r²SCAN": {"nearest_site_of_the_clean_cell_A": 1.64, "guest_to_neighbours_A": {"Mo": [2.02, 2.03, 2.11, 2.13, 2.29, 2.52]}, "guest_Voronoi_volume_A3": 11.0, "largest_move_of_the_host_A": 0.59, "guest_Bader_charge_e": -1.45, "segregation_energy_eV": -1.52}}, {"form": "interstitial, 0.7 Å from the plane", "such_places_per_nm2": 9.5, "r²SCAN": {"nearest_site_of_the_clean_cell_A": 1.58, "guest_to_neighbours_A": {"Mo": [2.01, 2.02, 2.12, 2.14, 2.28]}, "guest_Voronoi_volume_A3": 11.0, "largest_move_of_the_host_A": 0.48, "guest_Bader_charge_e": -1.44, "segregation_energy_eV": -1.46}}, {"form": "off its site, on the plane, with one Mo site (the tightest) left empty 3.2 Å away", "such_places_per_nm2": 4.75, "r²SCAN": {"site_without_the_guest": {"neighbours": "11 Mo at a mean 2.78 Å", "Voronoi_volume_A3": 15.1}, "guest_off_that_site_A": 3.23, "guest_to_neighbours_A": {"Mo": [2.15, 2.21, 2.21, 2.23, 2.23, 2.25, 2.26]}, "guest_Voronoi_volume_A3": 9.9, "largest_move_of_the_host_A": 0.39, "guest_Bader_charge_e": -1.56, "segregation_energy_eV": -1.29}}, {"form": "interstitial, 3.2 Å from the plane", "such_places_per_nm2": 4.75, "r²SCAN": {"nearest_site_of_the_clean_cell_A": 1.31, "guest_to_neighbours_A": {"Mo": [2.02, 2.04, 2.17, 2.17, 2.17, 2.17]}, "guest_Voronoi_volume_A3": 9.6, "largest_move_of_the_host_A": 0.71, "guest_Bader_charge_e": -1.55, "segregation_energy_eV": -0.94}}, {"form": "interstitial, 3.4 Å from the plane", "such_places_per_nm2": 4.75, "r²SCAN": {"nearest_site_of_the_clean_cell_A": 1.38, "guest_to_neighbours_A": {"Mo": [2.01, 2.03, 2.17, 2.17, 2.17, 2.17]}, "guest_Voronoi_volume_A3": 9.6, "largest_move_of_the_host_A": 0.63, "guest_Bader_charge_e": -1.55, "segregation_energy_eV": -0.89}}, {"form": "interstitial, on the plane", "such_places_per_nm2": 9.5, "r²SCAN": {"nearest_site_of_the_clean_cell_A": 1.52, "guest_to_neighbours_A": {"Mo": [1.96, 2.01, 2.24, 2.25, 2.27, 2.31]}, "guest_Voronoi_volume_A3": 10.8, "largest_move_of_the_host_A": 0.5, "guest_Bader_charge_e": -1.48, "segregation_energy_eV": -0.82}}], "lowest_form": {"segregation_energy_eV": {"r²SCAN": -2.74, "PBEsol": -2.77, "RPBE": -2.5}, "agreement": "The methods agree on the sign. In r²SCAN, PBEsol and RPBE the boundary binds the guest. They span 0.27 eV, or 10% of the largest."}, "cohesion": {"method": "The cell is parted at the weakest cut that was found for the clean boundary (others may be as weak) by 13 Å of vacuum, with a dipole correction, and relaxed. The change in the work of separation is the guest's energy on the faces less that in its lowest form at the boundary (Rice and Wang's measure), so a positive one strengthens it and a negative one embrittles it. This is ideal brittle parting, with no plasticity, and it matters only as far as the guest gathers there. r²SCAN relaxed 5 of the potential's forms on the faces.", "lab_check": "This sort passed its lab check, of the sign of a guest's effect on cohesion in metals. Most of those measurements are loose, and the size of the change is unchecked.", "with_the_guest_in_its_lowest_form_on_or_just_under_either_face": {"form": "in place of Mo, 0.8 Å beneath the outermost plane of a face, though open to the vacuum", "r²SCAN": {"site_without_the_guest": {"neighbours": "5 Mo at a mean 2.65 Å"}, "guest_off_that_site_A": 0.87, "guest_to_neighbours_A": {"Mo": [2.1, 2.17, 2.2, 2.2, 2.21]}, "largest_move_of_the_host_A": 0.11, "guest_Bader_charge_e": -1.42, "change_in_work_function_eV": 0.02, "segregation_energy_eV": -2.4}, "change_in_work_of_separation_eV_per_guest": {"r²SCAN": 0.34, "PBEsol": 0.46, "RPBE": 0.32}, "at_this_coverage": {"r²SCAN": {"J_m2": 0.06, "percent_of_the_clean_work": 1.4}}, "agreement": "The methods agree on the sign. In r²SCAN, PBEsol and RPBE it raises the work of separation of the boundary. They span 0.14 eV, or 30% of the largest."}, "with_the_guest_left_where_that_cut_finds_it": {"form": "added, in the outermost plane of a face", "r²SCAN": {"guest_to_neighbours_A": {"Mo": [2.1, 2.17, 2.17, 2.21, 2.22]}, "largest_move_of_the_host_A": 0.24, "guest_Bader_charge_e": -1.38, "change_in_work_function_eV": 0.01, "segregation_energy_eV": -2.24}, "change_in_work_of_separation_eV_per_guest": {"r²SCAN": 0.49, "PBEsol": 0.59, "RPBE": 0.47}, "at_this_coverage": {"r²SCAN": {"J_m2": 0.09, "percent_of_the_clean_work": 2.0}}, "agreement": "The methods agree on the sign. In r²SCAN, PBEsol and RPBE it raises the work of this parting, which isn't the easiest. They span 0.12 eV, or 20% of the largest."}}, "structure": {"about": "The lowest form at the boundary, relaxed in r²SCAN, in Å, from the guest outwards. The boundary is normal to z.", "cell": [[8.912, 0.0, 0.0], [0.0, 9.452, 0.0], [0.0, 0.0, 27.294]], "atoms": "C 0.00 0.00 0.00; Mo 2.15 0.11 0.03; Mo -2.15 0.12 0.03; Mo 0.00 0.69 2.11; Mo 0.00 0.73 -2.11; Mo 0.00 2.24 0.00; Mo 0.00 -1.83 -1.34; Mo 0.00 -1.86 1.34; Mo -2.28 -2.52 -0.01; Mo 2.29 -2.52 -0.01; Mo -2.23 -1.33 -2.77; Mo 2.23 -1.33 -2.77; Mo 2.23 -1.38 2.77; Mo -2.23 -1.38 2.77; Mo 2.23 2.82 1.37; Mo -2.23 2.83 1.37; Mo -2.23 2.87 -1.36; Mo 2.23 2.87 -1.36; Mo -2.23 1.22 3.48; Mo 2.23 1.22 3.48; Mo -2.23 1.28 -3.48; Mo 2.23 1.28 -3.48; Mo 0.00 -0.81 -4.26; Mo 0.00 3.36 2.76; Mo 0.00 -0.87 4.27; Mo 0.00 3.41 -2.75; Mo 0.00 -4.52 0.08; Mo 0.00 -3.47 -3.47; Mo 0.00 -3.52 3.47; Mo -4.46 0.66 2.06; Mo -4.45 0.70 -2.07; Mo -4.45 2.22 0.00; Mo -4.45 -1.86 -1.38; Mo -4.46 -1.89 1.38; Mo -2.22 -4.03 -2.04; Mo 2.22 -4.03 -2.04; Mo 2.22 -4.07 2.02; Mo -2.22 -4.07 2.02; Mo 0.00 1.76 4.99; Mo 0.00 1.82 -4.98; Mo 2.23 -0.28 -5.73; Mo -2.23 -0.28 -5.73; Mo -2.23 -0.36 5.73; Mo 2.23 -0.35 5.73; Mo -2.23 3.87 4.26; Mo 2.23 3.87 4.26; Mo 2.23 -2.91 -4.97; Mo -2.23 -2.91 -4.97; Mo 2.23 -2.98 4.97; Mo -2.23 -2.98 4.97; Mo -2.23 3.93 -4.25; Mo 2.23 3.93 -4.25; Mo -4.46 -0.79 -4.26; Mo 4.46 3.35 2.76; Mo 4.46 -0.85 4.26; Mo -4.45 3.40 -2.75; Mo 4.45 -4.57 0.05; Mo -4.46 -3.46 -3.46; Mo 4.46 -3.51 3.46; Mo 0.00 -2.39 -6.44; Mo 0.00 -2.47 6.44; Mo 4.46 1.75 4.98; Mo 4.46 1.82 -4.98; Mo 2.23 2.26 6.44; Mo -2.23 2.26 6.44; Mo 2.23 2.34 -6.44; Mo -2.23 2.34 -6.44; Mo 0.00 4.38 5.72; Mo 0.00 0.25 -7.23; Mo 0.00 0.18 7.24; Mo 0.00 4.45 -5.72; Mo -4.46 -2.39 -6.43; Mo 4.46 -2.47 6.43; Mo 0.00 2.79 7.95; Mo 0.00 2.87 -7.94; Mo -2.23 -1.86 -7.94; Mo 2.23 -1.86 -7.94; Mo 4.46 4.37 5.72; Mo 2.23 -1.94 7.94; Mo -2.23 -1.94 7.94; Mo -4.46 0.25 -7.22; Mo 4.46 0.18 7.24; Mo 4.46 4.44 -5.72; Mo -2.23 -4.47 -7.22; Mo 2.23 -4.47 -7.22; Mo 2.23 -4.55 7.23; Mo -2.23 -4.55 7.23; Mo -2.23 0.68 8.69; Mo 2.23 0.69 8.69; Mo 2.23 0.78 -8.70; Mo -2.23 0.78 -8.70; Mo 0.00 -1.34 -9.40; Mo 0.00 -1.44 9.41; Mo 4.46 2.79 7.94; Mo -4.46 2.87 -7.94; Mo 0.00 -3.95 -8.70; Mo 0.00 -4.04 8.69; Mo 2.23 3.29 9.41; Mo -2.23 3.29 9.41; Mo 2.23 3.38 -9.40; Mo -2.23 3.38 -9.40; Mo 0.00 1.22 10.20; Mo 0.00 1.32 -10.19; Mo 4.46 -1.35 -9.40; Mo 4.45 -1.44 9.41; Mo -4.46 -3.95 -8.70; Mo 4.45 -4.04 8.69; Mo -2.23 -3.41 -10.19; Mo 2.23 -3.41 -10.19; Mo 2.23 -3.51 10.20; Mo -2.23 -3.51 10.20; Mo 2.23 -0.81 -10.89; Mo -2.23 -0.81 -10.89; Mo 2.23 -0.91 10.91; Mo -2.23 -0.91 10.91; Mo 4.46 1.22 10.20; Mo 4.46 1.31 -10.19; Mo 0.00 3.82 10.91; Mo 0.00 3.91 -10.89; Mo 2.23 1.79 11.61; Mo -2.23 1.79 11.61; Mo 0.00 -2.94 11.61; Mo 0.00 -2.84 -11.66; Mo -2.23 1.88 -11.66; Mo 2.23 1.88 -11.66; Mo 0.00 -0.27 -12.28; Mo 0.00 -0.39 12.29; Mo 4.45 3.82 10.91; Mo 4.46 3.92 -10.89; Mo 4.45 -2.94 11.61; Mo 4.45 -2.84 -11.66; Mo 4.45 -0.27 -12.28; Mo 4.45 -0.39 12.29; Mo 2.23 4.34 12.29; Mo -2.23 4.34 12.29; Mo 2.23 4.45 -12.28; Mo -2.23 4.45 -12.28; Mo 0.00 2.33 -13.44; Mo 2.23 0.23 13.63; Mo -2.23 0.23 13.63; Mo 2.23 -2.40 -13.44; Mo -2.23 -2.40 -13.44; Mo 4.45 2.33 -13.44; Mo 0.00 -4.49 13.63; Mo 4.45 -4.49 13.63"}, "run_times": ["relaxations with the learned potential PET-MAD, which propose the guest's sites, 3 runs (128 to 144 atoms): 76 to 366 s each on 16 vCPUs (AMD EPYC).", "r²SCAN relaxation, 23 runs (128 to 145 atoms): 161 to 1,047 s each on 8 vCPUs (AMD EPYC).", "r²SCAN single point, with a search for lower electronic states, in the DFT code, 10 runs (128 to 145 atoms): 340 to 1,317 s each on 16 vCPUs (AMD EPYC, Intel Xeon).", "r²SCAN single point, with a search for lower electronic states, in the DFT code, 2 runs (129 to 144 atoms): 35 to 48 s each on one H200.", "r²SCAN single point, with a search for lower electronic states, in the DFT code, 3 runs (128 to 144 atoms): 37 to 107 s each on one H100.", "PBEsol stresses of the perfect crystal, for its lattice, in the DFT code (1 atoms): 5 s on 16 vCPUs (AMD EPYC).", "PBEsol single point, with a search for lower electronic states, in the DFT code, 3 runs (129 to 145 atoms): 225 to 596 s each on 16 vCPUs (AMD EPYC, Intel Xeon).", "PBEsol single point, with a search for lower electronic states, in the DFT code, 2 runs (128 to 144 atoms): 23 to 43 s each on one H200.", "RPBE stresses of the perfect crystal, for its lattice, in the DFT code (1 atoms): 4 s on 16 vCPUs (AMD EPYC).", "RPBE single point, with a search for lower electronic states, in the DFT code, 3 runs (129 to 145 atoms): 192 to 780 s each on 16 vCPUs (AMD EPYC).", "RPBE single point, with a search for lower electronic states, in the DFT code, 2 runs (128 to 144 atoms): 22 to 50 s each on one H200.", "r²SCAN relaxation (144 atoms): 19 s on one H200.", "r²SCAN relaxation, 2 runs (143 to 144 atoms): 21 to 28 s each on one H100.", "r²SCAN relaxation, 6 runs (144 to 145 atoms): 425 to 3,049 s each on 16 vCPUs (AMD EPYC, Intel Xeon).", "r²SCAN single point, with a search for lower electronic states, in the DFT code, in which at least one calculation stopped for want of memory, 2 runs: 171 to 213 s each on 16 vCPUs (AMD EPYC).", "r²SCAN single point, with a search for lower electronic states, in the DFT code (145 atoms): 3,555 s on 32 vCPUs (Intel Xeon).", "PBEsol single point, with a search for lower electronic states, in the DFT code, 2 runs (144 to 145 atoms): 41 to 44 s each on one H100.", "RPBE single point, with a search for lower electronic states, in the DFT code, 2 runs (144 to 145 atoms): 47 to 50 s each on one H100."]}